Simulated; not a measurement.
{"property": "local vibrational modes of a defect", "host": "wurtzite GaN", "formula": "GaN", "defect": "Al on a site of Ga paired with an interstitial H", "symbol": "Al_Ga–H_i", "charge": "-1", "space_group_of_the_host": "P6_3mc", "series": ["Local modes of an interstitial H paired with another defect, in wurtzite GaN", "Local modes of Al_Ga–H_i in wurtzite GaN, by charge", "Local modes of Al_Ga–H_i(-1) across hosts"], "method": "Every value is calculated by DFT, and not measured, in the plane-wave PAW program VASP 6.6.1, and is in the meta-GGA r²SCAN unless it's under another method's name. The cell has 72 sites, on the lattice of r²SCAN in our DFT code, with one mean-value k-point, a cutoff of 500 eV and the PAW files Al, Ga_d_GW, H_GW and N_GW_new. Its charge has a uniform background, and its forces no correction for that. Each run began with a rough one in PBEsol, from neutral atoms, whose mismatch in charge can set off a BRMIX warning there. The form and spin that it starts from were the lowest at this charge in HSE06, in a search of many sites, shapes and spins in our DFT code, on an earlier build, in which this charge is stable for some Fermi levels. That leaves out states whose carrier spreads into the host's bands. Such a search misses a lower form in about 4% of cases. r²SCAN relaxed that start, and moved each light atom (H#2 and Al#1) by ±0.02 Å along three axes. The other force constants began as the perfect supercell's in r²SCAN, with guessed springs for new bonds. Those that a local mode needs were then calculated, by further moves along it, until at least 95% of it lay along calculated moves. That analysis is by our own code. To compare methods, the screened hybrid HSE06 and the GGAs PBEsol and RPBE were each set to relax the defect in that cell, and to move it there along the highest of those modes, up to three (only the highest of a degenerate set), allowing for a small change in their shape. All keep that one lattice. Each method's own would change its values. There is no dispersion term, spin–orbit coupling, temperature or zero-point expansion of the lattice.", "lab_check": "For modes of H, r²SCAN passed a check against 43 measured lines, mostly stretches, in Si, Ge, III–V and II–VI compounds and oxides. Taking the anharmonic fundamental where one is given, it was 3.3% off on average and 12% at worst, and its changes between defects in one host were 15% off, with the right sign in all 61 that were over 3%. Ten of those stretches have only a harmonic value, which was 5% too high on average. With the same anharmonic shifts, HSE06 was about 4% off (mostly too high), PBEsol 6% (mostly too low) and RPBE 3%. For modes of heavier atoms, r²SCAN passed a check against 45 measured lines in semiconductors, with none in an oxide. It found no mode for one. Its harmonic values of the rest were 2.0% off on average and 9% at worst, and its changes between defects in one host were 8% off, with the right sign in 269 of the 270 that were over 3%. HSE06 was about 2% off, and PBEsol and RPBE 3 to 4% too low. Over both H and heavier atoms, 45 isotope shifts were 4.6% off. Most of the measured lines were read in abstracts, reviews and tables, and no mode in a gap of the host's bands was among them.", "known_error": "In 95 defects in oxides, nitrides and other crystals with wide gaps, a cell of about twice this size changed local modes by 0.5% on average and 2.6% at most, but for one that relaxed otherwise. A 2×2×2 k-mesh changed those of about 120 defects by 0.2% on average and 3% at most. Harder PAW files at 950 eV changed 115 defects' modes by 0.5% on average and 7% at most. Moving every atom changed three defects' by at most 0.2%. A mode near a band's edge can count as local in one cell and not in another, and one can be missed if it's weakly localised, above all in a gap, or if it lies mostly on a displaced neighbour. Under 1,000 cm⁻¹ HSE06's values, which come from its forces, are now and then rough. ", "definitions": "A local mode here lies outside the perfect crystal's phonon bands (over 1% above their top, or in a gap and 2.5% clear of them), and has at least 30% of its kinetic energy on the light atoms and their neighbours. The defect's other atoms may have modes of their own, which are given apart, and only where they were calculated and lie over 2% above the bands. The point group is that of the atoms within about 3 Å of the defect, to 0.05 Å. Modes that it makes degenerate are given as one, at their mean, since the cell's shape and its k-points can split them, and can lower the point group too. Wavenumbers are harmonic unless they're called anharmonic, and are for each element's commonest isotope. Whether a mode shows in infrared absorption or Raman scattering isn't calculated. A light atom's force constants and own wavenumbers are with every other atom held, along its three principal axes, and aren't lines of a spectrum. Its quartiles are those of the wavenumbers among which its kinetic energy along that axis is shared once all atoms move. Inside the host's bands these are rough, since they rest mostly on the perfect crystal's force constants, and are no sharp lines. A small v is a vacancy.", "structure_in_r²SCAN": {"shape": "One Al lies on a 4-fold site of Ga, with 1 H at 1.76 Å and 4 N at 1.92 to 1.98 Å. One H lies between the sites, with 1 Al at 1.76 Å and 2 Ga at 1.83 to 1.84 Å. Those two atoms are 1.76 Å apart.", "point_group": "Cs", "atoms_Å": {"Al#1": "0.000 0.000 0.000", "H#2": "1.427 0.826 0.615", "Ga#3": "1.445 2.544 -0.010", "Ga#4": "2.933 -0.029 -0.015", "N#5": "-0.217 1.759 -0.738", "N#6": "1.417 -1.068 -0.734", "N#7": "-0.184 -0.101 1.918", "N#8": "-1.627 -0.940 -0.632", "Ga#9": "1.454 -1.014 -2.652", "Ga#10": "-0.148 1.766 -2.656", "Ga#11": "1.457 -2.857 -0.057"}, "largest_force_left_eV/Å": 0.009}, "electrons_in_r²SCAN": {"net_spin_μB": 0, "least_gap_within_one_spin_at_the_k_point_eV": 2.71, "energies_of_other_net_spins_above_it_unrelaxed_eV": {"2 μB": 2.92}}, "top_of_the_host's_phonon_bands_in_r²SCAN": "742 cm⁻¹, from the force constants of a perfect cell of 156 sites. Those lack the long-range field of the longest longitudinal optical waves, which may lie higher, or in a gap. Without that field a gap among the optical bands can also close, and a mode in it then isn't listed.", "local_modes": [{"r²SCAN_wavenumber_cm⁻¹": 1555, "degeneracy": 1, "lies": "110% above the host's phonon bands", "shares_of_its_kinetic_energy": {"H#2": 0.97}, "moves_for_a_longest_of_1": {"H#2": "0.85 0.51 0.12"}, "changes_of_bonds_with_those_moves": {"Al#1–H#2": 0.98, "H#2–Ga#3": -0.45, "H#2–Ga#4": -0.42}, "direction_of_H#2's_move": "83° from the c axis", "isotopes_in_r²SCAN": [{"change": "D in place of H at H#2", "wavenumber_cm⁻¹": 1120, "shift_cm⁻¹": -435.1, "ratio_of_H's_to_D's": 1.388}], "by_method_cm⁻¹": {"r²SCAN": 1555, "HSE06": 1551, "PBEsol": 1490, "RPBE": 1515}, "methods'_range_as_%_of_their_mean": 4.3}, {"r²SCAN_wavenumber_cm⁻¹": 1486, "degeneracy": 1, "lies": "100% above the host's phonon bands", "shares_of_its_kinetic_energy": {"H#2": 0.96}, "moves_for_a_longest_of_1": {"H#2": "0.51 -0.86 0.04"}, "changes_of_bonds_with_those_moves": {"H#2–Ga#3": 0.82, "H#2–Ga#4": -0.8}, "direction_of_H#2's_move": "88° from the c axis", "isotopes_in_r²SCAN": [{"change": "D in place of H at H#2", "wavenumber_cm⁻¹": 1075, "shift_cm⁻¹": -410.8, "ratio_of_H's_to_D's": 1.382}], "by_method_cm⁻¹": {"r²SCAN": 1486, "HSE06": 1483, "PBEsol": 1420, "RPBE": 1440}, "methods'_range_as_%_of_their_mean": 4.6}, {"r²SCAN_wavenumber_cm⁻¹": 1284, "degeneracy": 1, "lies": "73% above the host's phonon bands", "shares_of_its_kinetic_energy": {"H#2": 0.95}, "moves_for_a_longest_of_1": {"H#2": "-0.12 -0.03 0.99"}, "changes_of_bonds_with_those_moves": {"Al#1–H#2": 0.24, "H#2–Ga#3": 0.37, "H#2–Ga#4": 0.43}, "direction_of_H#2's_move": "7° from the c axis", "isotopes_in_r²SCAN": [{"change": "D in place of H at H#2", "wavenumber_cm⁻¹": 940, "shift_cm⁻¹": -344.3, "ratio_of_H's_to_D's": 1.366}], "by_method_cm⁻¹": {"r²SCAN": 1284, "HSE06": 1280, "PBEsol": 1223, "RPBE": 1247}, "methods'_range_as_%_of_their_mean": 4.8}, {"r²SCAN_wavenumber_cm⁻¹": 395, "degeneracy": 1, "lies": "in the gap between the host's phonon bands, from 342 to 538 cm⁻¹", "shares_of_its_kinetic_energy": {"Al#1": 0.5, "N#5": 0.08, "Ga#10": 0.07, "Ga#3": 0.05, "N#7": 0.04}, "moves_for_a_longest_of_1": {"Al#1": "0.26 0.69 -0.68", "H#2": "-0.04 0.18 -0.13", "Ga#3": "-0.14 -0.14 -0.03", "Ga#4": "-0.08 0.01 0.02", "N#5": "0.09 0.51 -0.20", "N#6": "0.09 0.08 -0.05", "N#7": "0.00 0.06 -0.39", "N#8": "0.10 0.16 -0.11", "Ga#9": "-0.05 0.02 0.05", "Ga#10": "-0.01 -0.09 0.21", "Ga#11": "0.02 -0.07 -0.01"}, "changes_of_bonds_with_those_moves": {"Al#1–H#2": -0.29, "H#2–Ga#3": -0.33, "Al#1–N#5": -0.33, "Al#1–N#7": 0.34, "Al#1–N#8": 0.2}, "direction_of_Al#1's_move": "47° from the c axis"}, {"r²SCAN_wavenumber_cm⁻¹": 394, "degeneracy": 1, "lies": "in the gap between the host's phonon bands, from 342 to 538 cm⁻¹", "shares_of_its_kinetic_energy": {"Al#1": 0.48, "N#6": 0.1, "Ga#9": 0.07, "Ga#11": 0.07, "Ga#4": 0.04, "N#5": 0.02}, "moves_for_a_longest_of_1": {"Al#1": "-0.69 0.60 0.40", "H#2": "-0.20 0.28 0.10", "Ga#3": "-0.04 -0.01 -0.06", "Ga#4": "0.17 0.07 0.06", "N#5": "-0.07 0.28 -0.07", "N#6": "-0.52 0.27 0.21", "N#7": "-0.06 0.09 0.24", "N#8": "-0.15 0.10 0.07", "Ga#9": "0.06 -0.04 -0.23", "Ga#10": "0.01 0.02 0.08", "Ga#11": "0.06 -0.23 0.04"}, "changes_of_bonds_with_those_moves": {"Al#1–H#2": 0.15, "H#2–Ga#3": -0.22, "H#2–Ga#4": 0.4, "Al#1–N#5": -0.18, "Al#1–N#6": 0.38, "Al#1–N#7": -0.19, "Al#1–N#8": -0.11}, "direction_of_Al#1's_move": "66° from the c axis"}, {"r²SCAN_wavenumber_cm⁻¹": 382, "degeneracy": 1, "lies": "in the gap between the host's phonon bands, from 342 to 538 cm⁻¹", "shares_of_its_kinetic_energy": {"Al#1": 0.51, "Ga#3": 0.05, "Ga#4": 0.05, "N#7": 0.03, "N#8": 0.03}, "moves_for_a_longest_of_1": {"Al#1": "-0.72 -0.36 -0.60", "H#2": "-0.07 -0.01 -0.42", "Ga#3": "0.03 0.19 -0.01", "Ga#4": "0.18 -0.07 -0.01", "N#5": "-0.14 -0.07 -0.07", "N#6": "-0.16 -0.06 -0.06", "N#7": "-0.06 -0.03 -0.32", "N#8": "-0.25 -0.13 -0.16", "Ga#9": "-0.03 0.04 0.04", "Ga#10": "0.02 -0.05 0.06"}, "changes_of_bonds_with_those_moves": {"Al#1–H#2": 0.75, "Al#1–N#7": 0.2, "Al#1–N#8": -0.63}, "direction_of_Al#1's_move": "53° from the c axis"}], "light_atoms_in_r²SCAN": [{"atom": "H#2", "neighbours_Å": {"Al#1": 1.76, "Ga#3": 1.828, "Ga#4": 1.843}, "principal_axes": [{"axis": "-0.85 -0.51 -0.12", "force_constant_eV/Å²": 8.73, "own_wavenumber_cm⁻¹": 1535, "quartiles_cm⁻¹": [1560, 1560, 1560]}, {"axis": "-0.51 0.86 -0.04", "force_constant_eV/Å²": 7.91, "own_wavenumber_cm⁻¹": 1461, "quartiles_cm⁻¹": [1490, 1490, 1490]}, {"axis": "-0.12 -0.03 0.99", "force_constant_eV/Å²": 5.87, "own_wavenumber_cm⁻¹": 1258, "quartiles_cm⁻¹": [1280, 1280, 1280]}], "harmonic_zero_point_energy_saved_by_D_meV": 76}, {"atom": "Al#1", "neighbours_Å": {"H#2": 1.76, "N#5": 1.919, "N#6": 1.921, "N#7": 1.929, "N#8": 1.983}, "principal_axes": [{"axis": "0.49 -0.87 0.03", "force_constant_eV/Å²": 20.9, "own_wavenumber_cm⁻¹": 459, "quartiles_cm⁻¹": [390, 390, 570]}, {"axis": "-0.34 -0.16 0.93", "force_constant_eV/Å²": 19.8, "own_wavenumber_cm⁻¹": 447, "quartiles_cm⁻¹": [380, 390, 530]}, {"axis": "0.80 0.46 0.38", "force_constant_eV/Å²": 15.7, "own_wavenumber_cm⁻¹": 398, "quartiles_cm⁻¹": [310, 380, 380]}]}], "bonds_by_method_Å": {"Al#1–H#2": {"r²SCAN": 1.76, "HSE06": 1.764, "PBEsol": 1.779, "RPBE": 1.768}}, "host_crystal": {"primitive_cell_Å": ["3.1839 0.0000 0.0000", "-1.5920 2.7574 0.0000", "0.0000 0.0000 5.1846"], "supercell_matrices": {"72 sites": [[-2, 1, 1], [2, -1, 1], [3, 3, 1]]}}, "run_times": ["r²SCAN relaxation, force constants and local modes, in VASP, in the small cell (73 atoms): 5,826 s on 16 vCPUs (AMD EPYC).", "HSE06 relaxation and displacements, in VASP, in the small cell (73 atoms): 3,186 s on 32 vCPUs (AMD EPYC).", "PBEsol relaxation and displacements, in VASP, in the small cell (73 atoms): 737 s on 16 vCPUs (Intel Xeon).", "RPBE relaxation and displacements, in VASP, in the small cell (73 atoms): 675 s on 16 vCPUs (AMD EPYC).", "r²SCAN single point at another spin, in VASP, in the small cell (73 atoms): 154 s on 16 vCPUs (AMD EPYC)."]}